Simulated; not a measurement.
{"material": "P4₂/mnm RuO₂(100) on I-42d ZnGeP₂(110)", "family": "metals on semiconductors and insulators", "design": {"substrate": "ZnGeP2", "film": "RuO2", "fit": 1}, "method": "One abrupt interface between two stoichiometric slabs in vacuum, at 0 K, with the film strained to the substrate. Indices are on the axes of each space group's standard setting. Each crystal was relaxed beforehand in r²SCAN+rVV10 in VASP. The learned potential PET-MAD ranked its faces and endings, and with D3 chose the arrangement, and but for magnetic metals and some other magnets set the film's thinning and inner displacements and each slab's far face, which DFT holds as they are. r²SCAN+rVV10 in our DFT code (PAW, 480 eV, dipole correction) relaxed up to 6 Å on each side of the interface, and the same atoms of each slab alone, for up to three pairs of endings. The values are those of the pair with the highest work of separation less the cost of its two cuts, which is the potential's less what the bare slabs gain in DFT. Band edges are those of the unstrained bulk crystals in HSE06, plus any spin–orbit shift from r²SCAN in VASP, lined up by the atoms' potentials in each slab's middle, and followed to the interface along any field there.", "check_against_measurements": {"summary": "The barriers were compared with published measurements on 249 pairs, whatever face was measured and with a pair's two barriers related by its measured gap, and were 0.45 eV off for electrons and 0.53 for holes (root mean square), with the largest misses on wide gaps. Their differences between two substrates under one metal beat predicting none, though for electrons only narrowly without the gaps of over 5 eV, but those between two metals on one substrate didn't: they were 0.44 eV off against 0.38, though 70% of those measured at 0.2 eV or more had the right sign. The works were compared with those of 62 pairs, mostly from liquid drops on ceramics or glass and then raised by 28% (the median by which the solid metals' calculated surface energies exceed their liquids' measured surface tensions), and were 0.76 J/m² too high on average, most of all on nitrides, SiC and diamond, and their differences were worse than predicting none (1.04 against 0.54 J/m²). The dipole is unchecked. Where two metals' barriers were calculated to differ by 0.65 eV or more, the measured difference was typically a third of that, so a ranking of metals is the calculation's, and may not hold in real contacts. The 25 electron barriers that were calculated at 0.6 eV or less, with 1.5 eV or more for holes, were 0.5 eV too low on average. About a fifth of the library was added after this comparison: most of its magnets, ordered alloys and semimetals, every crystal of over 24 atoms, and those with Pr, Nd or a noble gas. Eleven electron barriers with those metals, seven of them Cr's, were then 0.77 eV off, or 0.43 without Cr on BN, which was 2.2 eV too low. Three more were stopped unfinished.", "properties": {"electron barrier": {"bar": "missed, with an error in a change of substrate of 0.63 eV, against a bar of 0.40 and 1.31 for predicting no change", "least_change_taken_as_resolved": "0.65 eV"}, "hole barrier": {"bar": "missed, with an error in a change of substrate of 0.80 eV, against a bar of 0.40 and 1.71 for predicting no change", "least_change_taken_as_resolved": "0.8 eV"}}, "failed": {"a barrier's change between two metals on one substrate": "an error of 0.44 eV, against a bar of 0.40 and 0.38 for predicting no change", "work of separation": "an error in a change of 1.04 J/m², against a bar of 0.45 and 0.54 for predicting no change"}}, "known_limit": "Against measurements of liquid metals on crystals with a gap, this method's works of separation did worse than predicting no change. They are those of ideal, clean faces, and can be many times the measured ones, above all on diamond, SiC and nitrides. Our DFT code often warns that a k-mesh, which is shifted off Γ, lacks the crystal's symmetry. For 107 bulk crystals with that warning, the HSE06 gaps were within 0.1 eV of VASP's. Its effect on the slabs is untested.", "warnings": ["Nothing tests how far the two crystals would react in time, or whether this interface could be grown. Other faces, endings or oxygen contents can give very different values."], "caution": "Some of these results are doubtful; see the notes after them.", "substrate": {"formula": "ZnGeP2", "space_group": "I-42d", "lattice_lengths_A": [5.432, 5.432, 10.681], "face": "(110)", "cells_in_the_ending": 1, "outer_planes_before_relaxing": "ZnGeP₂, ZnGeP₂ at 1.9 Å", "on_the_relaxed_bare_face": "each element's outermost atom lies at a depth of 0.0 Å for P, 0.7 Å for Zn and 0.7 Å for Ge", "hse06_gap_eV": 1.87, "r2scan_rvv10_gap_without_spin_orbit_coupling_eV": 1.39, "spin_orbit_coupling_included": true, "bare_ionisation_energy_eV": 5.69, "bare_electron_affinity_eV": 3.83}, "film": {"formula": "RuO2", "space_group": "P4_2/mnm", "lattice_lengths_A": [4.469, 4.469, 3.11], "face": "(100)", "cells_in_the_ending": 1, "outer_planes_before_relaxing": "O, Ru at 0.9 Å, O at 1.7 Å, O at 2.2 Å", "on_the_relaxed_bare_face": "each element's outermost atom lies at a depth of 0.0 Å for O and 0.9 Å for Ru", "note": "The lattice lengths are the unstrained crystal's, and the bare levels the strained film's.", "bare_work_function_eV": 5.79}, "fit": "6 cells of RuO₂(100) on 2 of ZnGeP₂(110), with [01-2] along [1-10], in 82.1 Å² and 204 atoms; the film is strained by +0.5% and −2.1% in the plane and +1.1% along its normal", "values": {"electron_barrier_eV": 0.95, "hole_barrier_eV": 0.91, "work_of_separation_J_per_m2": 1.62, "shortest_distance_across_A": 1.6, "interface_dipole_eV": 1.01}, "standard_errors": {}, "definitions": {"electron_barrier_eV": "The substrate's conduction edge less the Fermi level.", "hole_barrier_eV": "The Fermi level less the substrate's valence edge.", "work_of_separation_J_per_m2": "The energy to part the interface into two relaxed slabs, with the film still strained.", "shortest_distance_across_A": "The shortest distance between an atom of the substrate and one of the film.", "interface_dipole_eV": "How far joining raises the film's levels against the substrate's, from where a common vacuum level puts them."}, "search": ["the learned potential PET-MAD, with D3's dispersion, relaxed 32 placings, and has a work of separation of 1.56 J/m² for this one", "ZnGeP₂ ends, before relaxing and in one cell of its face, in ZnGeP₂, ZnGeP₂ at 1.9 Å", "RuO₂ ends, before relaxing and in one cell of its face, in O, Ru at 0.9 Å, O at 1.7 Å, O at 2.2 Å"], "other_endings": [], "bonding": "shortest distance across 1.60 Å (O–P, the film's atom first); contacts within 1.17 times their covalent radii and 0.7 Å of both atoms' shortest: O–P 3.7 per nm² at 1.60–1.64 Å, O–Ge 2.4 per nm² at 1.79–1.80 Å, O–Zn 2.4 per nm² at 1.92–1.93 Å, Ru–P 1.2 per nm² at 2.93 Å", "structure": {"cell_A": [[4.486, 6.237, 0.0], [-8.672, 6.237, 0.0], [0.0, 0.0, 50.4]], "symbols": "P Zn Ge P P Zn Ge P P Zn Ge P P Zn Ge P P Zn Ge P P Zn Ge P P Zn Ge P P Zn Ge P P Zn Ge P P Zn Ge P P Zn Ge P P Zn Ge P P Zn Ge P P Zn Ge P P Zn Ge P P Zn Ge P P Zn Ge P P Zn Ge P P Zn Ge P P Zn Ge P P Zn Ge P P Zn Ge P P Zn Ge P P Zn Ge P O Ru O O Ru O O Ru O O Ru O O Ru O O Ru O O Ru O O Ru O O Ru O O Ru O O Ru O O Ru O O Ru O O Ru O O Ru O O Ru O O Ru O O Ru O O Ru O O Ru O O Ru O O Ru O O Ru O O Ru O O Ru O O Ru O O Ru O O Ru O O Ru O O Ru O O Ru O O Ru O O Ru O O Ru O O Ru O O Ru O", "substrate_atoms": 96, "positions_from_the_learned_potential_A": [[-5.49, 8.64, 7.23], [-1.38, 3.27, 7.93], [-5.65, 6.55, 7.95], [-1.11, 5.59, 7.47], [2.27, 5.44, 9.46], [-6.38, 9.32, 9.36], [4.45, 6.24, 9.46], [0.05, 2.34, 9.52], [-1.04, 5.46, 11.39], [-5.4, 6.23, 11.42], [-1.04, 3.13, 11.41], [-5.34, 8.59, 11.4], [0.05, 2.35, 13.31], [0.0, 0.0, 13.32], [-6.43, 9.36, 13.32], [2.27, 5.44, 13.34], [-5.35, 8.56, 15.23], [-1.05, 3.12, 15.25], [-5.38, 6.24, 15.25], [-1.0, 5.47, 15.26], [2.29, 5.47, 17.15], [-6.43, 9.36, 17.17], [0.0, 0.0, 17.17], [0.03, 2.33, 17.18], [-1.02, 5.44, 19.07], [-5.38, 6.24, 19.09], [-1.05, 3.12, 19.09], [-5.34, 8.59, 19.1], [0.05, 2.35, 20.99], [0.0, 0.0, 21.01], [-6.43, 9.36, 21.01], [2.27, 5.44, 21.02], [-5.35, 8.56, 22.91], [-1.05, 3.12, 22.93], [-5.38, 6.24, 22.93], [-1.0, 5.47, 22.94], [2.33, 5.42, 24.81], [-6.4, 9.3, 24.85], [-8.64, 6.23, 24.85], [0.04, 2.31, 24.84], [-0.94, 5.4, 26.66], [1.29, 6.26, 26.7], [-1.14, 3.07, 26.68], [-5.34, 8.49, 26.8], [-0.26, 2.67, 28.72], [-8.47, 6.51, 28.79], [1.9, 3.35, 28.25], [2.42, 5.64, 28.69], [1.09, 8.64, 7.23], [-3.47, 9.51, 7.93], [0.93, 6.55, 7.95], [-7.69, 5.59, 7.47], [-4.31, 5.44, 9.46], [0.19, 9.32, 9.36], [-2.12, 6.24, 9.46], [-2.05, 8.58, 9.52], [-3.13, 11.7, 11.39], [1.18, 6.23, 11.42], [-3.14, 9.37, 11.41], [-3.25, 2.36, 11.4], [-2.05, 8.59, 13.31], [-2.09, 6.24, 13.32], [0.15, 9.36, 13.32], [-4.31, 5.44, 13.34], [1.22, 8.56, 15.23], [-3.14, 9.36, 15.25], [1.2, 6.24, 15.25], [-7.58, 5.47, 15.26], [-4.29, 5.47, 17.15], [0.15, 9.36, 17.17], [-2.09, 6.24, 17.17], [-2.06, 8.56, 17.18], [-3.11, 11.68, 19.07], [1.2, 6.24, 19.09], [-3.14, 9.36, 19.09], [-3.24, 2.35, 19.1], [-2.05, 8.59, 20.99], [-2.09, 6.24, 21.01], [0.15, 9.36, 21.01], [-4.31, 5.44, 21.02], [1.22, 8.56, 22.91], [-3.14, 9.36, 22.93], [1.2, 6.24, 22.93], [-7.58, 5.47, 22.94], [-4.32, 5.5, 24.9], [0.06, 9.41, 24.77], [-2.11, 6.27, 24.83], [-2.12, 8.59, 24.87], [-3.14, 11.7, 26.81], [-5.36, 6.14, 26.99], [-3.15, 9.36, 26.83], [1.18, 8.56, 26.62], [-1.91, 8.47, 28.73], [-1.82, 6.15, 28.61], [-4.13, 3.02, 28.63], [-4.72, 5.16, 29.1], [-0.24, 4.53, 43.17], [0.37, 6.08, 42.26], [1.31, 4.51, 41.41], [-0.88, 6.07, 40.85], [-1.77, 4.52, 39.99], [1.78, 6.09, 39.11], [-0.44, 4.53, 38.59], [0.44, 6.08, 37.72], [1.24, 4.52, 36.83], [-0.92, 6.08, 36.35], [-1.79, 4.53, 35.46], [1.77, 6.09, 34.58], [-0.46, 4.55, 34.06], [0.44, 6.08, 33.17], [1.29, 4.51, 32.33], [-0.88, 6.0, 31.71], [-1.9, 4.46, 30.84], [1.55, 6.05, 29.99], [-4.57, 7.65, 43.17], [-3.97, 9.2, 42.26], [-3.03, 7.63, 41.41], [-5.22, 9.19, 40.85], [-6.11, 7.64, 39.99], [-2.55, 9.21, 39.11], [-4.77, 7.65, 38.59], [-3.9, 9.2, 37.72], [-3.09, 7.64, 36.83], [-5.26, 9.2, 36.35], [-6.12, 7.65, 35.46], [-2.52, 9.21, 34.61], [-4.75, 7.65, 34.1], [-3.85, 9.22, 33.23], [-3.07, 7.64, 32.3], [-5.17, 9.2, 31.87], [-6.14, 7.64, 31.11], [-2.67, 9.28, 29.87], [-0.19, 7.65, 43.17], [-4.07, 2.96, 42.26], [1.36, 7.63, 41.41], [-0.83, 9.19, 40.85], [-1.72, 7.64, 39.99], [-2.65, 2.97, 39.11], [-0.39, 7.65, 38.59], [-4.0, 2.96, 37.72], [1.29, 7.64, 36.83], [-0.87, 9.2, 36.35], [-1.72, 7.64, 35.46], [-2.67, 2.98, 34.57], [-0.4, 7.66, 34.03], [-4.0, 2.96, 33.15], [1.31, 7.62, 32.28], [-0.8, 9.22, 31.65], [-1.66, 7.58, 31.04], [-2.88, 2.89, 29.95], [-4.52, 10.76, 43.17], [-8.4, 6.08, 42.26], [-2.98, 10.75, 41.41], [3.5, 6.07, 40.85], [2.62, 4.52, 39.99], [-6.99, 6.09, 39.11], [-4.72, 10.77, 38.59], [-8.34, 6.08, 37.72], [-3.04, 10.76, 36.83], [3.46, 6.08, 36.35], [2.59, 4.53, 35.46], [-6.99, 6.1, 34.6], [-4.71, 10.78, 34.09], [-8.33, 6.08, 33.21], [-3.01, 10.75, 32.34], [3.5, 6.12, 31.78], [2.67, 4.52, 31.04], [-7.13, 6.23, 30.12], [-4.62, 4.53, 43.17], [-4.02, 6.08, 42.26], [-3.08, 4.51, 41.41], [-5.27, 6.07, 40.85], [-6.16, 4.52, 39.99], [-2.6, 6.09, 39.11], [-4.82, 4.53, 38.59], [-3.95, 6.08, 37.72], [-3.14, 4.52, 36.83], [-5.31, 6.08, 36.35], [-6.16, 4.53, 35.47], [-2.59, 6.1, 34.59], [-4.82, 4.52, 34.07], [-3.93, 6.08, 33.2], [-3.14, 4.55, 32.29], [-5.32, 6.08, 31.86], [-6.17, 4.63, 30.86], [-3.31, 5.71, 29.74], [-0.29, 1.41, 43.17], [0.32, 2.96, 42.26], [-7.41, 7.63, 41.41], [-0.93, 2.96, 40.85], [-1.82, 1.4, 39.99], [1.73, 2.97, 39.11], [-0.49, 1.41, 38.59], [0.39, 2.96, 37.72], [-7.48, 7.64, 36.83], [-0.97, 2.96, 36.35], [-1.85, 1.41, 35.46], [1.72, 2.98, 34.59], [-0.51, 1.42, 34.07], [0.37, 2.98, 33.2], [-7.48, 7.66, 32.38], [-0.96, 2.99, 31.73], [-1.86, 1.43, 30.91], [-6.44, 9.15, 29.96]], "relaxed_positions_A": [[-5.49, 8.64, 7.23], [-1.38, 3.27, 7.93], [-5.65, 6.55, 7.95], [-1.11, 5.59, 7.47], [2.27, 5.44, 9.46], [-6.38, 9.32, 9.36], [4.45, 6.24, 9.46], [0.05, 2.34, 9.52], [-1.04, 5.46, 11.39], [-5.4, 6.23, 11.42], [-1.04, 3.13, 11.41], [-5.34, 8.59, 11.4], [0.05, 2.35, 13.31], [0.0, 0.0, 13.32], [-6.43, 9.36, 13.32], [2.27, 5.44, 13.34], [-5.35, 8.56, 15.23], [-1.05, 3.12, 15.25], [-5.38, 6.24, 15.25], [-1.0, 5.47, 15.26], [2.29, 5.47, 17.15], [-6.43, 9.36, 17.17], [0.0, 0.0, 17.17], [0.03, 2.33, 17.18], [-1.02, 5.44, 19.07], [-5.38, 6.24, 19.09], [-1.05, 3.12, 19.09], [-5.34, 8.59, 19.1], [0.05, 2.35, 20.99], [0.0, 0.0, 21.01], [-6.43, 9.36, 21.01], [2.27, 5.44, 21.02], [-5.35, 8.56, 22.91], [-1.05, 3.12, 22.93], [-5.38, 6.24, 22.93], [-1.0, 5.47, 22.94], [2.34, 5.42, 24.8], [-6.39, 9.3, 24.86], [-8.63, 6.24, 24.86], [0.05, 2.32, 24.84], [-0.96, 5.38, 26.66], [1.28, 6.23, 26.69], [-1.17, 3.04, 26.68], [-5.34, 8.53, 26.83], [-0.31, 2.69, 28.76], [-8.5, 6.47, 28.86], [1.86, 3.35, 28.3], [2.42, 5.62, 28.67], [1.09, 8.64, 7.23], [-3.47, 9.51, 7.93], [0.93, 6.55, 7.95], [-7.69, 5.59, 7.47], [-4.31, 5.44, 9.46], [0.19, 9.32, 9.36], [-2.12, 6.24, 9.46], [-2.05, 8.58, 9.52], [-3.13, 11.7, 11.39], [1.18, 6.23, 11.42], [-3.14, 9.37, 11.41], [-3.25, 2.36, 11.4], [-2.05, 8.59, 13.31], [-2.09, 6.24, 13.32], [0.15, 9.36, 13.32], [-4.31, 5.44, 13.34], [1.22, 8.56, 15.23], [-3.14, 9.36, 15.25], [1.2, 6.24, 15.25], [-7.58, 5.47, 15.26], [-4.29, 5.47, 17.15], [0.15, 9.36, 17.17], [-2.09, 6.24, 17.17], [-2.06, 8.56, 17.18], [-3.11, 11.68, 19.07], [1.2, 6.24, 19.09], [-3.14, 9.36, 19.09], [-3.24, 2.35, 19.1], [-2.05, 8.59, 20.99], [-2.09, 6.24, 21.01], [0.15, 9.36, 21.01], [-4.31, 5.44, 21.02], [1.22, 8.56, 22.91], [-3.14, 9.36, 22.93], [1.2, 6.24, 22.93], [-7.58, 5.47, 22.94], [-4.32, 5.51, 24.9], [0.07, 9.41, 24.77], [-2.11, 6.27, 24.84], [-2.12, 8.6, 24.88], [-3.11, 11.74, 26.83], [-5.33, 6.18, 27.01], [-3.14, 9.4, 26.84], [1.16, 8.54, 26.63], [-1.87, 8.53, 28.73], [-1.8, 6.19, 28.59], [-4.11, 3.12, 28.63], [-4.66, 5.24, 29.14], [-0.23, 4.52, 43.17], [0.37, 6.07, 42.26], [1.31, 4.51, 41.41], [-0.88, 6.07, 40.85], [-1.77, 4.52, 39.99], [1.78, 6.08, 39.11], [-0.43, 4.52, 38.58], [0.44, 6.07, 37.72], [1.25, 4.52, 36.82], [-0.92, 6.07, 36.35], [-1.8, 4.52, 35.46], [1.76, 6.09, 34.57], [-0.47, 4.55, 34.06], [0.44, 6.07, 33.16], [1.28, 4.5, 32.34], [-0.88, 5.99, 31.72], [-1.88, 4.46, 30.87], [1.54, 6.06, 29.96], [-4.57, 7.64, 43.17], [-3.96, 9.19, 42.26], [-3.02, 7.62, 41.41], [-5.21, 9.18, 40.85], [-6.1, 7.63, 39.99], [-2.55, 9.2, 39.11], [-4.77, 7.64, 38.58], [-3.9, 9.19, 37.72], [-3.09, 7.63, 36.82], [-5.25, 9.19, 36.35], [-6.12, 7.64, 35.46], [-2.54, 9.21, 34.61], [-4.76, 7.64, 34.1], [-3.85, 9.22, 33.23], [-3.06, 7.65, 32.36], [-5.18, 9.2, 31.88], [-6.15, 7.63, 31.14], [-2.7, 9.24, 29.89], [-0.18, 7.64, 43.17], [-4.06, 2.95, 42.26], [1.36, 7.62, 41.41], [-0.83, 9.18, 40.85], [-1.72, 7.63, 39.99], [-2.65, 2.97, 39.11], [-0.38, 7.64, 38.58], [-4.0, 2.95, 37.72], [1.3, 7.63, 36.82], [-0.87, 9.19, 36.35], [-1.72, 7.64, 35.47], [-2.68, 2.97, 34.57], [-0.41, 7.65, 34.02], [-4.0, 2.96, 33.14], [1.32, 7.61, 32.28], [-0.81, 9.2, 31.67], [-1.73, 7.56, 31.02], [-2.92, 2.89, 29.96], [-4.52, 10.76, 43.17], [-8.4, 6.07, 42.26], [-2.97, 10.74, 41.41], [3.51, 6.07, 40.85], [2.62, 4.52, 39.99], [-6.99, 6.08, 39.11], [-4.72, 10.76, 38.58], [-8.33, 6.07, 37.72], [-3.04, 10.75, 36.82], [3.47, 6.07, 36.35], [2.58, 4.52, 35.46], [-6.99, 6.09, 34.6], [-4.73, 10.77, 34.1], [-8.34, 6.07, 33.22], [-3.01, 10.75, 32.35], [3.5, 6.12, 31.81], [2.66, 4.54, 31.06], [-7.12, 6.2, 30.17], [-4.62, 4.52, 43.17], [-4.01, 6.07, 42.26], [-3.07, 4.51, 41.41], [-5.26, 6.07, 40.85], [-6.15, 4.52, 39.99], [-2.6, 6.08, 39.11], [-4.82, 4.52, 38.58], [-3.95, 6.07, 37.72], [-3.14, 4.52, 36.82], [-5.3, 6.07, 36.35], [-6.16, 4.52, 35.47], [-2.6, 6.09, 34.59], [-4.83, 4.51, 34.06], [-3.92, 6.08, 33.2], [-3.14, 4.54, 32.28], [-5.3, 6.09, 31.86], [-6.15, 4.59, 30.87], [-3.28, 5.85, 29.78], [-0.28, 1.4, 43.17], [0.32, 2.95, 42.26], [-7.41, 7.62, 41.41], [-0.93, 2.95, 40.85], [-1.82, 1.4, 39.99], [1.73, 2.97, 39.11], [-0.48, 1.4, 38.58], [0.39, 2.95, 37.72], [-7.47, 7.63, 36.82], [-0.97, 2.95, 36.35], [-1.85, 1.41, 35.46], [1.71, 2.97, 34.59], [-0.52, 1.42, 34.07], [0.37, 2.98, 33.21], [-7.48, 7.64, 32.41], [-0.94, 2.97, 31.75], [-1.86, 1.42, 30.91], [-6.54, 9.15, 30.02]], "largest_force_eV_per_A": 0.061}, "notes_on_the_results": {"warnings": ["The crystals have begun to react or mix, and the values include that. These atoms have lost at least half of their shortest bonds to their own crystal, and are bonded to the other: 1 O of RuO₂ (from Ru to P)."]}, "run_times": ["structure search with the learned potential PET-MAD and D3 (204 atoms): 511 s on 16 vCPUs (AMD EPYC).", "r²SCAN+rVV10 potentials and edges of a bulk crystal in our DFT code (8 atoms): 5 s on 16 vCPUs (AMD EPYC).", "HSE06 band edges of a bulk crystal in our DFT code (8 atoms): 21 s on 16 vCPUs (AMD EPYC).", "r²SCAN+rVV10 relaxation of a slab in our DFT code, 3 runs (96 to 204 atoms): 58 to 570 s each on 16 vCPUs (AMD EPYC, Intel Xeon).", "r²SCAN+rVV10 single point of a slab in our DFT code (204 atoms): 236 s on 60 vCPUs (AMD EPYC).", "r²SCAN+rVV10 single point of a slab in our DFT code, 2 runs (96 to 108 atoms): 143 to 158 s each on 16 vCPUs (Intel Xeon)."]}